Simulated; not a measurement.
{"formula": "Sr19Ca", "space_group": "P4/mmm", "property": "orbital make-up of the electronic states", "method": {"name": "r²SCAN, with Löwdin's projections of the states", "program": "our DFT code", "known_error": "In our tests on 61 crystals, our DFT code and VASP agreed within 0.05 eV on a centre and 1 point on a share nine times in ten, but another choice of orbitals often changes a share by 10 to 60% of itself, and typically moves a centre by 0.1 eV, or by 0.3 for an early metal's d and 0.7 for a metal's p."}, "notes": ["Our DFT code projects the states on free atoms' orbitals, made orthogonal by Löwdin's method, and our own script averages over energy, so counts and shares are approximate.", "Densities of states are of both spins, and are converged to about 5%, except beside narrow peaks and in dips. Those at the Fermi level are averaged over about 0.1 eV, so beside a steep edge they take in its tail.", "The rest of the states lies in shells that aren't named, such as most elements' outer s, or in no orbital, as between the atoms. Most metals' empty p shells aren't projected on, so their neighbours' counts and shares take in part of that weight.", "The empty d shells of Sr and Ca are projected on for the shares, and not for the counts.", "The d shells of Sr and Ca are wide enough to take in part of the neighbours' states, so their weight at the Fermi level can be too high."], "caution": "The crystal's structure or ground state is in some doubt; see the notes after the results.", "structure": {"cell": {"a": 6.093, "c": 30.387}, "sites": [["Sr", "1a", 0, 0, 0], ["Sr", "2e", 0, 0.5, 0.5], ["Sr", "2g", 0, 0, 0.1961], ["Sr", "2g", 0, 0, 0.3987], ["Sr", "2h", 0.5, 0.5, 0.1963], ["Sr", "2h", 0.5, 0.5, 0.3986], ["Sr", "4i", 0, 0.5, 0.0954], ["Sr", "4i", 0, 0.5, 0.2974], ["Ca", "1c", 0.5, 0.5, 0]], "relaxed_in": "r²SCAN", "starting_structure": "a guess, made by putting other elements into another crystal's structure, and relaxing or resizing it with learned potentials"}, "values": {"states_at_the_fermi_level_per_eV_per_atom": 0.69, "mean_states_per_eV_per_atom_in_ranges_from_the_fermi_level": {"−1.5 to 0 eV": 0.83, "−0.3 to 0 eV": 0.7, "0 to 0.3 eV": 1.31, "0 to 1.5 eV": 1.83}, "shares_at_the_fermi_level_percent": {"Sr 4d": 74, "Ca 3d": 2, "the rest": 24}, "states_at_the_fermi_level_per_eV_per_atom_of_its_element": {"Sr 4d": 0.54, "Ca 3d": 0.34}}, "ground_state": {"method": "r²SCAN", "program": "our DFT code", "energy_above_hull_meV_per_atom": 5, "magnetic_order": "ferromagnetic"}, "notes_on_the_results": {"notes": ["This analysis names no shell of its elements.", "Within 1.5 eV of the Fermi level the density of states, per eV and atom and averaged over about 0.1 eV, is highest (2.28) at +0.35 eV. Within 1.5 eV of the Fermi level it is lowest (0.63) at −0.10 eV.", "The remaining notes are on the crystal's structure and ground state.", "DFT often gives a metal weak moments that the real one lacks, so this one's may not be real."]}, "run_times": {"this_property": ["Our DFT code, r²SCAN single point with density of states, 2 runs (20 atoms, 363-point k-mesh for the density of states, spin-polarised): 9.8 min (108 k-points) and 12 min (243 k-points) on 32 vCPUs (AMD EPYC)."]}}